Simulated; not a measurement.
{"formula": "Ba3SrPa2O9", "space_group": "C2", "property": "elastic stiffness", "method": {"name": "r²SCAN, from the stresses under strains of about 1% with the atoms relaxed, at 0 K", "program": "dft", "known_error": "In our tests of r²SCAN on semiconductors and insulators without moments, the bulk modulus was typically 6% from the measured one (167 crystals), and the shear modulus 4%, mostly too high (57), but no tested crystal had Pa."}, "notes": ["The constants are the independent ones, in Voigt's notation, with x along a and y in the plane of a and b.", "The first three moduli are a polycrystal's, as Hill's means of Reuss's and Voigt's bounds, and they give the sound speeds and the Debye temperature. The hydrostatic bulk modulus is a single crystal's, in the limit of zero pressure. The minimum conductivity is Cahill's estimate of what vibrations alone would carry in the same solid fully disordered, at high temperature, and isn't the crystal's.", "An elastically stable crystal can still have unstable vibrations.", "The values leave out spin–orbit coupling.", "The remaining notes are on the crystal's structure and ground state.", "Few compounds of Pa have been made, so a missing competing phase is likelier than usual.", "Where empty 5f levels set the gap, that in r²SCAN can be far narrower than a hybrid functional's, and we haven't tested it against measurement.", "With spin–orbit coupling a gap in r²SCAN is usually too narrow, so it needn't be nearer the real one than the gap without."], "values": {"bulk_modulus_GPa": 102, "shear_modulus_GPa": 43.8, "young_modulus_GPa": 115, "poisson_ratio": 0.31, "elastically_stable": true, "elastic_constants_GPa": {"C11": 145, "C12": 71.4, "C13": 75.6, "C22": 181, "C23": 73.3, "C33": 159, "C44": 47.7, "C55": 44.0, "C66": 40.5, "C15": -6.4, "C25": -4.4, "C35": -6.1, "C46": -3.3}, "density_g_per_cm3": 6.95, "hydrostatic_bulk_modulus_GPa": 101, "bulk_modulus_bounds_GPa": [101, 103], "shear_modulus_bounds_GPa": [43.4, 44.1], "universal_anisotropy_index": 0.09, "bulk_over_shear_modulus": 2.33, "young_moduli_along_x_y_z_GPa": [100, 135, 110], "linear_compressibilities_along_x_y_z_per_TPa": [3.93, 2.69, 3.23], "longitudinal_sound_speed_km_per_s": 4.81, "transverse_sound_speed_km_per_s": 2.51, "mean_sound_speed_km_per_s": 2.81, "debye_temperature_K": 321, "minimum_lattice_thermal_conductivity_W_per_m_K": 0.81}, "structure": {"cell": {"a": 10.737, "b": 6.327, "c": 7.782, "beta": 90.78}, "sites": [["Ba", "2a", 0, 0, 0], ["Ba", "4c", 0.1583, 0.4833, 0.66], ["Sr", "2b", 0, 0.9749, 0.5], ["Pa", "4c", 0.1722, 0.4894, 0.1631], ["O", "2a", 0, 0.5695, 0], ["O", "4c", 0.0689, 0.2618, 0.3052], ["O", "4c", 0.1371, 0.7173, 0.356], ["O", "4c", 0.1576, 0.8947, 0.7241], ["O", "4c", 0.2145, 0.2449, 0.9633]], "relaxed_in": "r²SCAN", "starting_structure": "a guess, made by putting other elements into another crystal's structure, and relaxing or resizing it with learned potentials"}, "ground_state": {"method": "r²SCAN", "program": "dft", "energy_above_hull_meV_per_atom": 0, "magnetic_order": "none"}, "notes_on_the_results": {"notes": ["The remaining notes are on the crystal's structure and ground state.", "The crystal's relaxation began in space group P1 with 15 atoms in the primitive cell, and ended within 0.03 Å of the higher symmetry of space group C2."]}, "run_times": {"this_property": ["r²SCAN relaxation in a fixed cell for the elastic constants, 13 runs (15 atoms, 80 k-points): from 18 s to 49 s (both of those: 5 steps) on 16 vCPUs, summing to 5.2 min."]}}